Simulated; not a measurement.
{"formula": "Sc2SnSe4", "space_group": "C2/m", "property": "effective masses", "method": {"name": "r²SCAN+rVV10 without spin–orbit coupling or phonons, as the bare bands' conductivity masses, averaged over each edge's carriers at 300 K", "program": "The DFT code and BoltzTraP2 26.3.1"}, "notes": ["A carrier's mass is the harmonic mean over directions.", "The distance to the next band is the least at one k-point, among the states within 0.1 eV of the edge.", "Spin–orbit coupling on its heavy atoms can change the masses markedly.", "Coordinates of k are in the reciprocal axes of the conventional cell."], "caution": "Some of these results are doubtful; see the notes after them.", "structure": {"cell": {"a": 15.247, "b": 3.919, "c": 6.708, "beta": 114.23}, "sites": [["Sc", "4i", 0.2625, 0, 0.2759], ["Sn", "2a", 0, 0, 0], ["Se", "4i", 0.1352, 0, 0.4682], ["Se", "4i", 0.3539, 0, 0.0081]], "relaxed_in": "r²SCAN+rVV10", "starting_structure": "a guess, made by putting other elements into a known structure and scaling its cell"}, "values": {"electron_mass_mₑ": 0.42, "electron_masses_by_direction_mₑ": {"at 6° from a": 0.26, "along b": 0.53, "at 6° from the normal to the ab plane": 0.7}, "electron_density_of_states_mass_mₑ": 0.96, "effective_density_of_conduction_states_at_300_K_per_cm3": 2.4e+19, "conduction_bottom_at": "zone-boundary point k = (0.5, 0.5, −0.5)", "distance_to_the_next_conduction_band_eV": 0.47, "hole_mass_mₑ": 0.53, "hole_masses_by_direction_mₑ": {"at 12° from a": 0.31, "at 12° from the normal to the ab plane": 0.82, "along b": 0.83}, "hole_density_of_states_mass_mₑ": 0.64, "effective_density_of_valence_states_at_300_K_per_cm3": 1.3e+19, "valence_top_at": "zone-boundary point k = (1, 0, 0)", "distance_to_the_next_valence_band_eV": 0.99}, "ground_state": {"method": "r²SCAN+rVV10", "program": "dft", "energy_above_hull_meV_per_atom": 64, "magnetic_order": "none"}, "notes_on_the_results": {"notes": ["The gap of these bands, 0.29 eV, is well under HSE06's with spin–orbit coupling, 0.59, so a light band's mass is probably too light.", "The remaining notes are on the crystal's structure and ground state.", "Another structure of this formula, one built by analogy in space group Pnma, lies 31 meV per atom below the crystal.", "In r²SCAN+rVV10, a gap as narrow as this crystal's is often half the real one, or less."], "on_the_method": {"known_error": "These bands' gap is far from HSE06's, which our tests don't cover, and a light band's mass can then be off by a factor of two or more."}}, "run_times": {"this_property": ["r²SCAN+rVV10 single point with band energies, 5 runs (7 atoms, 135 k-points): from 7 s (bands at 85 k-points) to 12 s (bands at 284 k-points) on 16 vCPUs (AMD EPYC), summing to 44 s.", "BoltzTraP2, band interpolation and Boltzmann transport (7 atoms, 2 bands, 596 irreducible k-points): 5 s on 4 vCPUs (AMD EPYC).", "Together these used 12 vCPU-minutes."]}}